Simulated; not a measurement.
{"formula": "HfTa2Ga4", "space_group": "I4/mmm", "property": "orbital make-up of the electronic states", "method": {"name": "r²SCAN, with Löwdin's projections of the states", "program": "our DFT code", "known_error": "In our tests on 61 crystals, our DFT code and VASP agreed within 0.05 eV on a centre and 1 point on a share nine times in ten, but another choice of orbitals often changes a share by 10 to 60% of itself, and typically moves a centre by 0.1 eV, or by 0.3 for an early metal's d and 0.7 for a metal's p."}, "notes": ["Our DFT code projects the states on free atoms' orbitals, made orthogonal by Löwdin's method, and our own script averages over energy, so counts and shares are approximate.", "A shell's centre is the mean energy of the middle 80% of its filled states, over all its element's atoms, and its marks are the means around their 10% and 90% points. Its count includes its share of the bonds, so a formally empty shell has one too.", "Energies are from the Fermi level, and states are counted down to −17 eV. A shell may have gaps between its marks, so its centre is a mean and needn't be a level. Weight in a distant band can pull a mark far out, and the centre too.", "Densities of states are of both spins, and are converged to about 5%, except beside narrow peaks and in dips. Those at the Fermi level are averaged over about 0.1 eV, so beside a steep edge they take in its tail.", "The rest of the states lies in shells that aren't named, such as most elements' outer s, or in no orbital, as between the atoms. Most metals' empty p shells aren't projected on, so their neighbours' counts and shares take in part of that weight.", "These states are calculated without spin–orbit coupling, which would split Hf 5d and Ta 5d."], "values": {"filled_shells": {"Hf 5d": {"electrons_per_atom": 3.0, "centre_eV": -2.26, "lower_mark_eV": -6.8, "upper_mark_eV": -0.5}, "Ta 5d": {"electrons_per_atom": 4.2, "centre_eV": -2.55, "lower_mark_eV": -6.2, "upper_mark_eV": -0.7}, "Ga 4s": {"electrons_per_atom": 1.0, "centre_eV": -7.53, "lower_mark_eV": -10.4, "upper_mark_eV": -3.5}, "Ga 4p": {"electrons_per_atom": 2.3, "centre_eV": -3.87, "lower_mark_eV": -8.4, "upper_mark_eV": -1.3}}, "states_at_the_fermi_level_per_eV_per_atom": 0.22, "mean_states_per_eV_per_atom_in_ranges_from_the_fermi_level": {"−1.5 to 0 eV": 0.49, "−0.3 to 0 eV": 0.24, "0 to 0.3 eV": 0.25, "0 to 1.5 eV": 0.42}, "shares_at_the_fermi_level_percent": {"Ta 5d": 47, "Hf 5d": 27, "Ga 4p": 15, "Ga 4s": 5, "the rest": 5}, "states_at_the_fermi_level_per_eV_per_atom_of_its_element": {"Hf 5d": 0.41, "Ta 5d": 0.36, "Ga 4s": 0.021, "Ga 4p": 0.058}}, "structure": {"cell": {"a": 6.541, "c": 5.489}, "sites": [["Hf", "2a", 0, 0, 0], ["Ta", "4d", 0, 0.5, 0.25], ["Ga", "8h", 0.304, 0.304, 0]], "relaxed_in": "r²SCAN", "starting_structure": "a guess, made by putting other elements into another crystal's structure, and relaxing or resizing it with learned potentials"}, "ground_state": {"method": "r²SCAN", "program": "our DFT code", "energy_above_hull_meV_per_atom": 45, "magnetic_order": "none"}, "notes_on_the_results": {"notes": ["Within 1.5 eV of the Fermi level the density of states, per eV and atom and averaged over about 0.1 eV, is highest (0.86) at the lower end of that range. Within 1.5 eV of the Fermi level it is lowest (0.20) at +0.05 eV."]}, "run_times": {"this_property": ["Our DFT code, r²SCAN single point with density of states (7 atoms, 9×9×9 k-mesh, 16×16×16 k-mesh for the density of states): 17 s on 16 vCPUs (AMD EPYC)."]}}